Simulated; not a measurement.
{"reaction": "WOCl4 + SiH3N(CH3)2 → WO(N(CH3)2)Cl3 + SiH3Cl", "what": "Exchange of ligands in the gas: Cl on W changes places with N(CH3)2 on the Si of SiH3N(CH3)2.", "about": "One reaction of two uncharged molecules in the gas. The first is a precursor for atomic layer or chemical vapour deposition, a fragment of one or the product of its earlier exchanges, and the other a co-reactant, etchant, by-product or radical that it may meet. Such reactions run where doses overlap, and are only analogues of those on a surface. The reaction was listed by rule, so the same pair may react faster in another way, and its molecules may never have been made. Each is taken as a monomer, though some, such as BH3 and many of Al's, dimerise. Formulas show which atoms are joined, and no multiple bonds.", "method": {"program": "PySCF 2.15.1, in Gaussian basis sets with density fitting. Elements beyond Kr have scalar-relativistic core potentials, and lighter ones no relativity.", "search": "The learned potential OrbMol-v2 searched each molecule's shapes, conformers and spins. It sought the path from random guesses with the bonds half made, and by drawing the free molecules together, and followed each saddle down on both sides. Isomers of one complex are taken to interconvert freely.", "structures": "The lowest few forms of each molecule and the lowest path's saddles were relaxed in ωB97X-D3(BJ), in def2-TZVP with def2-SVP on C and H. So were that path's intermediates, and the reactants' complex and the deepest one where the potential binds them by over 34 kJ/mol, in one whole spin. That functional also gave the harmonic vibrations (by finite differences), the dipoles, the Mayer bond orders and the Hirshfeld charges, whose free atoms are spherical, spin-restricted Hartree–Fock ones.", "energies": "Single points on those structures in def2-TZVPD, with no counterpoise correction. ωB97M-V is the main method, and each molecule has the spin that is lowest in it. Open shells are unrestricted, and so is a singlet saddle, pair's complex or molecule with a partly filled d shell, where ωB97X-D3(BJ) finds that lower. Those states were tested for stability only in that functional, from which the others start. The d⁰ molecules of Cr, Ru and Os were tested too, unless a doubt says otherwise, but are taken as open shells only where all four functionals prefer that by 8 kJ/mol or more, since exact exchange favours it. Other singlet molecules are restricted and untested. r²SCAN has no exact exchange, and usually puts barriers too low. Spin–orbit coupling is left out, but for the levels of free O, OH and halogen atoms, which are from separate first-order PBE0 runs in our DFT code.", "CCSD(T)": "On restricted Hartree–Fock orbitals with a frozen core, in def2-TZVPP, plus MP2's change on going to def2-QZVPP. It isn't extrapolated to a complete basis. Transition metals' outer s and p shells, and the d shells of Ga to Br and In to I, are correlated in these valence bases with no counterpoise correction, which overbinds their saddles and complexes (by up to 26 kJ/mol, or 39%, in a few tests in MP2).", "thermal_terms": "Ideal gases at 1 bar, of rigid rotors with unscaled harmonic vibrations, each in one conformer. The entropy of modes under about 100 cm⁻¹ is damped by Grimme's formula. All the methods share these terms.", "rates": "Transition-state theory from the free reactants over each saddle, with Eckart's tunnelling. That is in series with their meeting, as hard spheres 5 Å across, and with the products' parting, by detailed balance with such a meeting (or for a single product, with its falling apart at kT/h). They're forward rates, in the limit of high pressure, with any complex in a steady state. An error of 10 kJ/mol changes one eightfold at 300 °C. The shared entropies' error can be tenfold too, and isn't in the spread."}, "known_errors": ["Against measurements on small molecules, ωB97M-V missed three of our five marks. Its reaction enthalpies are off by 7 kJ/mol on average (8%) in 27 cases with no transition metal, which passed, and by 20 (24%) in 14 with one, which missed. Its 16 rates of abstraction are off threefold on average, which passed. Its 12 other rates are off twentyfold, and their changes between like cases by 106%, which missed. The worst are its only two of transition metals: Ti(NMe2)4 with NH3 is ten million times too slow, for no known reason, and Fe(CO)4 with H2, which changes spin, 20,000 times too fast. Its 20 activation energies are off by 7 kJ/mol (42%), which missed. In that order CCSD(T), which lacks that Ti case, is off by 6%, 16%, elevenfold, eightfold and 21%. Four more cases have no calculated rate. Nearly all the rates are of silanes and germanes, and none is of Mo, W, Ru, Rh or Ir, nor of an exchange between centres, a silylation, an addition to an oxo or a transfer of O.", "In 47 random cases with a rate, most of them small, a separate search from other random starts gave one over ten times higher in 1 (2%), by 300,000 times, and over ten times lower in 2.", "DFT refines only the potential's lowest saddle for a stage, unless that fails. "], "molecules": {"WOCl4": {"spin": "singlet", "reacting_bonds": ["W–Cl 2.28 Å, order 1.10"], "charges_e": ["W +0.69"], "dipole_D": 0.46, "symmetry_number": 4}, "SiH3N(CH3)2": {"spin": "singlet", "reacting_bonds": ["Si–N 1.72 Å, order 1.11"], "charges_e": ["Si +0.34"], "dipole_D": 1.06, "symmetry_number": 1}, "WO(N(CH3)2)Cl3": {"spin": "singlet", "reacting_bonds": ["W–N 1.89 Å, order 1.34"], "charges_e": ["W +0.68"], "dipole_D": 6.11, "symmetry_number": 1}, "SiH3Cl": {"spin": "singlet", "reacting_bonds": ["Si–Cl 2.05 Å, order 1.13"], "charges_e": ["Si +0.34"], "dipole_D": 1.34, "symmetry_number": 3}}, "reaction_enthalpy_at_298_K_kJ_mol": {"ωB97M-V": -69.2, "PW6B95-D3(BJ)": -65.0, "PBE0-D3(BJ)": -67.3, "r²SCAN-D4": -64.5, "CCSD(T)": -81.6, "range": "17.1 kJ/mol, 25% of their mean size", "signs": "agree"}, "of_which_zero_point_kJ_mol": -0.1, "reaction_entropy_at_298_K_J_mol_K": -2.0, "ωB97M-V_reaction_free_energy_at_1_bar_kJ_mol": {"100 °C": -68.0, "200 °C": -67.2, "300 °C": -66.3, "400 °C": -65.3}, "paths": [{"whole_spin": "singlet", "tries": 128, "path": "The lowest found. A lower one may exist.", "stages": [{"saddle_between": "the reactants' complex and the products' complex, by descents on the potential, whose saddle is like this one", "imaginary_mode_cm-1": "194i", "enthalpy_over_the_free_reactants_at_298_K_kJ_mol": {"ωB97M-V": 12.4, "PW6B95-D3(BJ)": 6.3, "PBE0-D3(BJ)": 14.5, "r²SCAN-D4": 19.8, "range": "13.5 kJ/mol, 102% of their mean size", "signs": "agree"}, "of_which_zero_point_kJ_mol": 10.8, "entropy_at_298_K_J_mol_K": -209.9, "parting": ["W–Cl 2.65 Å, order 0.42", "Si–N 2.18 Å, order 0.44"], "forming": ["W–N 2.09 Å, order 0.72", "Si–Cl 2.24 Å, order 0.76"], "charge_on_the_first_reactants_atoms_e": -0.01, "structure_Å": "W 0.00 0.00 0.00; Cl -1.42 -0.14 -1.79; Cl -1.77 -0.30 1.45; Cl 1.61 0.78 -1.44; Cl -0.80 2.52 0.18; O 0.61 -1.55 0.16; C 1.42 -0.07 2.60; H 1.75 0.47 3.51; H 2.24 -0.70 2.23; H 0.57 -0.70 2.87; N 1.03 0.92 1.57; C 2.19 1.79 1.30; H 3.01 1.21 0.85; H 2.54 2.22 2.25; H 1.91 2.61 0.62; Si -0.45 2.29 2.38; H 0.60 3.28 2.69; H -1.75 3.00 2.61; H -0.55 1.24 3.43"}], "lowest_complexes_found": [{"what": "the reactants' complex", "enthalpy_over_the_free_reactants_at_298_K_kJ_mol": {"ωB97M-V": -65.9, "PW6B95-D3(BJ)": -61.8, "PBE0-D3(BJ)": -57.2, "r²SCAN-D4": -51.6, "range": "14.3 kJ/mol, 24% of their mean size", "signs": "agree"}, "entropy_at_298_K_J_mol_K": -196.3, "parting": ["W–Cl 2.31 Å, order 1.04", "Si–N 1.79 Å, order 0.89"], "forming": ["W–N 2.58 Å, order 0.24", "Si–Cl 3.14 Å, order 0.07"], "charge_on_the_first_reactants_atoms_e": -0.06}]}], "rates": {"°C": [100, 200, 300, 400], "log10_rate_constant_cm3_per_molecule_and_s": {"ωB97M-V": [-19.1, -18.5, -18.1, -17.8], "PW6B95-D3(BJ)": [-18.2, -17.9, -17.6, -17.3], "PBE0-D3(BJ)": [-19.4, -18.8, -18.3, -18.0], "r²SCAN-D4": [-20.1, -19.3, -18.8, -18.4], "range": [1.9, 1.4, 1.2, 1.1]}, "ωB97M-V_log10_chance_per_collision": [-9.6, -9.0, -8.7, -8.4], "ωB97M-V_limited_at_300_°C_by": "a saddle", "ωB97M-V_tunnelling_factor_at_the_highest_saddle": [1.0, 1.0, 1.0, 1.0]}, "run_times": ["search over shapes, conformers and spins, with the learned potential OrbMol-v2, 4 runs (5 to 14 atoms): 12 to 52 s each on 4 vCPUs (AMD EPYC).", "ωB97X-D3(BJ) relaxations and vibrations, and single points in four functionals, in PySCF, 2 runs (6 to 14 atoms): 356 to 1,181 s each on 8 vCPUs (AMD EPYC).", "ωB97X-D3(BJ) relaxations and vibrations, and single points in four functionals, in PySCF, 2 runs (5 to 13 atoms): 37 to 245 s each on 4 vCPUs (AMD EPYC).", "search for a reaction's path, with the learned potential OrbMol-v2, 2 runs (19 atoms): 554 to 564 s each on 16 vCPUs (AMD EPYC).", "ωB97X-D3(BJ) saddle search and vibrations, and single points in four functionals, in PySCF (19 atoms): 1,867 s on 16 vCPUs (AMD EPYC).", "ωB97X-D3(BJ) relaxation of a complex, its vibrations, and single points in four functionals, in PySCF (19 atoms): 1,779 s on 16 vCPUs (AMD EPYC).", "CCSD(T) in a triple-zeta basis, and MP2 in that and a quadruple-zeta one, in PySCF, 2 runs (6 to 13 atoms): 349 to 892 s each on 8 vCPUs (AMD EPYC).", "CCSD(T) in a triple-zeta basis, and MP2 in that and a quadruple-zeta one, in PySCF (14 atoms): 2,910 s on 32 vCPUs (AMD EPYC).", "CCSD(T) in a triple-zeta basis, and MP2 in that and a quadruple-zeta one, in PySCF (5 atoms): 24 s on 4 vCPUs (AMD EPYC)."]}